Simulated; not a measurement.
{"formula": "Sr7CaPd2O12", "space_group": "R32", "property": "orbital make-up of the electronic states", "method": {"name": "r²SCAN, with Löwdin's projections of the states", "program": "our DFT code", "known_error": "In our tests on 61 crystals, our DFT code and VASP agreed within 0.05 eV on a centre and 1 point on a share nine times in ten, but another choice of orbitals often changes a share by 10 to 60% of itself, and typically moves a centre by 0.1 eV, or by 0.3 for an early metal's d and 0.7 for a metal's p."}, "notes": ["Our DFT code projects the states on free atoms' orbitals, made orthogonal by Löwdin's method, and our own script averages over energy, so counts and shares are approximate.", "A shell's centre is the mean energy of the middle 80% of its filled states, over all its element's atoms, and its marks are the means around their 10% and 90% points. Its count includes its share of the bonds, so a formally empty shell has one too.", "What a shell has below the lowest energy that is counted, as in the 2s bands of N, O and F, is left out, so its count can be short.", "Energies are from the valence-band top, and states are counted down to −12 eV. A shell may have gaps between its marks, so its centre is a mean and needn't be a level. Weight in a distant band can pull a mark far out, and the centre too.", "The shares of the highest filled and the lowest empty state are means over any states that are degenerate with them. Those within 0.3 eV can differ, since a flatter band nearby can outweigh that state.", "The rest of the states lies in shells that aren't named, such as most elements' outer s, or in no orbital, as between the atoms. Most metals' empty p shells aren't projected on, so their neighbours' counts and shares take in part of that weight.", "The empty d shells of Sr and Ca are projected on for the shares, and not for the counts.", "The d shells of Sr and Ca are wide enough to take in part of the neighbours' states, so their weight in the filled states can be too high.", "The remaining notes are on the crystal's structure and ground state.", "In our tests on compounds of Rh, Ir, Pd, Pt or Au with oxygen or a halogen, the gap in r²SCAN was typically 30 to 50% narrower than HSE06's, which may itself be too wide."], "structure": {"cell": {"a": 9.721, "c": 11.686}, "sites": [["Sr", "3a", 0, 0, 0], ["Sr", "9d", 0.3686, 0, 0], ["Sr", "9e", 0.6336, 0, 0.5], ["Ca", "3b", 0, 0, 0.5], ["Pd", "6c", 0, 0, 0.2536], ["O", "18f", 0.0255, 0.1833, 0.1518], ["O", "18f", 0.0254, 0.8445, 0.643]], "relaxed_in": "r²SCAN", "starting_structure": "a guess, made by putting other elements into another crystal's structure, and relaxing or resizing it with learned potentials"}, "values": {"filled_shells": {"Pd 4d": {"electrons_per_atom": 7.9, "centre_eV": -3.69, "lower_mark_eV": -4.8, "upper_mark_eV": -0.4}, "O 2p": {"electrons_per_atom": 5.2, "centre_eV": -1.87, "lower_mark_eV": -4.3, "upper_mark_eV": -0.6}}, "shares_within_0.3_eV_of_the_valence_band_top_percent": {"O 2p": 67, "Pd 4d": 26, "Sr 4d": 3, "the rest": 3}, "shares_within_0.3_eV_of_the_conduction_band_bottom_percent": {"O 2p": 47, "Pd 4d": 39, "Sr 4d": 6, "the rest": 7}, "shares_of_the_highest_filled_state_percent": {"O 2p": 73, "Pd 4d": 23, "Sr 4d": 1, "the rest": 3}, "shares_of_the_lowest_empty_state_percent": {"O 2p": 44, "Pd 4d": 42, "Sr 4d": 8, "the rest": 7}}, "ground_state": {"method": "r²SCAN", "program": "our DFT code", "energy_above_hull_meV_per_atom": 0, "magnetic_order": "none"}, "run_times": {"this_property": ["Our DFT code, r²SCAN single point with density of states, 2 runs (22 atoms, 4×4×4 k-mesh, 8×8×8 k-mesh for the density of states): 43 to 48 s each on 16 vCPUs (AMD EPYC).", "Of these, the runs added for the analysis of the shells (methods run: r²SCAN) used 11 vCPU-minutes.", "Of these, the runs added for the analysis of the band edges (methods run: r²SCAN) used 13 vCPU-minutes.", "A calculation may also rest on runs that weren't added for it."]}}